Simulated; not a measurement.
{"formula": "FrRbTl2Cl8", "space_group": "I-4", "property": "orbital make-up of the electronic states", "method": {"name": "r²SCAN+rVV10, with Löwdin's projections of the states", "program": "our DFT code", "known_error": "In our tests on 61 crystals, our DFT code and VASP agreed within 0.05 eV on a centre and 1 point on a share nine times in ten, but another choice of orbitals often changes a share by 10 to 60% of itself, and typically moves a centre by 0.1 eV, or by 0.3 for an early metal's d and 0.7 for a metal's p."}, "notes": ["Our DFT code projects the states on free atoms' orbitals, made orthogonal by Löwdin's method, and our own script averages over energy, so counts and shares are approximate.", "A shell's centre is the mean energy of the middle 80% of its filled states, over all its element's atoms, and its marks are the means around their 10% and 90% points. Its count includes its share of the bonds, so a formally empty shell has one too.", "Energies are from the valence-band top, and states are counted down to −17 eV. A shell may have gaps between its marks, so its centre is a mean and needn't be a level. Weight in a distant band can pull a mark far out, and the centre too.", "The shares of the highest filled and the lowest empty state are means over any states that are degenerate with them. Those within 0.3 eV can differ, since a flatter band nearby can outweigh that state.", "The rest of the states lies in shells that aren't named, such as most elements' outer s, or in no orbital, as between the atoms. Most metals' empty p shells aren't projected on, so their neighbours' counts and shares take in part of that weight.", "These states are calculated without spin–orbit coupling, which would split Rb 4p and Tl 6p.", "The remaining notes are on the crystal's structure and ground state.", "Nearly all the compounds of Fr from which the hull is built are copies of like elements' compounds, so a missing competing phase is likelier than usual.", "The gap of a halide in r²SCAN+rVV10 is typically 25 to 35% too narrow, by our tests."], "values": {"filled_shells": {"Rb 4p": {"electrons_per_atom": 6.0, "centre_eV": -8.14, "lower_mark_eV": -8.2, "upper_mark_eV": -8.1}, "Tl 6s": {"electrons_per_atom": 1.0, "centre_eV": -5.62, "lower_mark_eV": -13.6, "upper_mark_eV": -4.3}, "Tl 6p": {"electrons_per_atom": 1.3, "centre_eV": null, "lower_mark_eV": null, "upper_mark_eV": -1.5}, "Cl 3p": {"electrons_per_atom": 5.5, "centre_eV": -0.82, "lower_mark_eV": -2.7, "upper_mark_eV": -0.1}}, "shares_within_0.3_eV_of_the_valence_band_top_percent": {"Cl 3p": 97, "the rest": 2}, "shares_within_0.3_eV_of_the_conduction_band_bottom_percent": {"Cl 3p": 44, "Tl 6s": 41, "the rest": 15}, "shares_of_the_highest_filled_state_percent": {"Cl 3p": 98, "the rest": 2}, "shares_of_the_lowest_empty_state_percent": {"Cl 3p": 40, "Tl 6s": 38, "the rest": 22}}, "structure": {"cell": {"a": 7.273, "c": 15.522}, "sites": [["Fr", "2a", 0, 0, 0], ["Rb", "2c", 0, 0.5, 0.25], ["Tl", "2b", 0, 0, 0.5], ["Tl", "2d", 0, 0.5, 0.75], ["Cl", "8g", 0.1529, 0.232, 0.41], ["Cl", "8g", 0.1767, 0.7241, 0.8344]], "relaxed_in": "r²SCAN+rVV10", "starting_structure": "a guess, made by putting other elements into another crystal's structure, with its cell estimated from like compounds, by learned potentials and a fit to DFT's volumes"}, "ground_state": {"method": "r²SCAN+rVV10", "program": "our DFT code", "energy_above_hull_meV_per_atom": 42, "magnetic_order": "none"}, "notes_on_the_results": {"notes": ["Part of Tl 6p lies far down, among the s bands, which pull its lower mark down to −13.6 eV, and can pull its centre too, which comes out at −5.63 eV, so neither is given as a value.", "The highest energy at which Rb 4p holds most of the states is −8.11 eV, and the next band begins 3.15 eV above that."]}, "run_times": {"this_property": ["Our DFT code, r²SCAN+rVV10 single point with density of states (12 atoms, 4×4×4 k-mesh, 9×9×9 k-mesh for the density of states): 2.0 min on 16 vCPUs (Intel Xeon)."]}}